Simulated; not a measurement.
{"material": "P6₃mc ZnO(11-20) on I4₁/a SrWO₄(001)", "family": "junctions of semiconductors and insulators", "design": {"substrate": "SrWO4", "film": "ZnO", "fit": 1}, "method": "One abrupt interface between two stoichiometric slabs in vacuum, at 0 K, with the film strained to the substrate. Indices are on the axes of each space group's standard setting. Each crystal was relaxed beforehand in r²SCAN+rVV10 in VASP. The learned potential PET-MAD ranked its faces and endings, and with D3 chose the arrangement, and but for magnetic metals and some other magnets set the film's thinning and inner displacements and each slab's far face, which DFT holds as they are. r²SCAN+rVV10 in our DFT code (PAW, 480 eV, dipole correction) relaxed up to 6 Å on each side of the interface, and the same atoms of each slab alone, for up to three pairs of endings. The values are those of the pair with the highest work of separation less the cost of its two cuts, which is the potential's less what the bare slabs gain in DFT. Band edges are those of the unstrained bulk crystals in HSE06, plus any spin–orbit shift from r²SCAN in VASP, lined up by the atoms' potentials in each slab's middle, and followed to the interface along any field there.", "check_against_measurements": {"summary": "The valence offsets were compared with published measurements on 103 pairs, whatever face was measured, and the conduction offsets on 40, many of them derived from measured gaps. They were 0.91 and 0.93 eV off (root mean square). Half of the valence offsets were within 0.38 eV, but 19 missed by over 1 eV, and the worst by 3.9 eV. Sorted afterwards, those with a face that is said to be made neutral by a partly filled plane, or with a warning of a field, did no better than predicting no change, and those with a gap of over 6 eV were about 1.2 eV off. The work and the dipole are unchecked. About a fifth of the library was added after this comparison: most of its magnets, ordered alloys and semimetals, every crystal of over 24 atoms, and those with Pr, Nd or a noble gas.", "properties": {"valence offset": {"bar": "missed, with a mean error in a change of 0.92 eV, against a bar of 0.35 and 1.76 for predicting no change", "least_change_taken_as_resolved": "0.95 eV"}, "conduction offset": {"bar": "missed, with a mean error in a change of 0.70 eV, against a bar of 0.35 and 1.42 for predicting no change", "least_change_taken_as_resolved": "0.95 eV"}}}, "known_limit": "Our DFT code often warns that a k-mesh, which is shifted off Γ, lacks the crystal's symmetry. For 107 bulk crystals with that warning, the HSE06 gaps were within 0.1 eV of VASP's. Its effect on the slabs is untested.", "warnings": ["Nothing tests how far the two crystals would react in time, or whether this interface could be grown. Other faces, endings or oxygen contents can give very different values."], "substrate": {"formula": "SrWO4", "space_group": "I4_1/a", "lattice_lengths_A": [5.406, 5.406, 11.843], "face": "(001)", "cells_in_the_ending": 1, "outer_planes_before_relaxing": "O₂, SrW at 1.0 Å, O₂ at 2.0 Å, O₂ at 3.0 Å", "on_the_relaxed_bare_face": "each element's outermost atom lies at a depth of 0.0 Å for O, 0.9 Å for Sr and 1.0 Å for W", "hse06_gap_eV": 5.95, "r2scan_rvv10_gap_without_spin_orbit_coupling_eV": 4.91, "spin_orbit_coupling_included": true, "bare_ionisation_energy_eV": 8.27, "bare_electron_affinity_eV": 2.32}, "film": {"formula": "ZnO", "space_group": "P6_3mc", "lattice_lengths_A": [3.232, 3.232, 5.202], "face": "(11-20)", "cells_in_the_ending": 1, "outer_planes_before_relaxing": "Zn₂O₂, Zn₂O₂ at 1.6 Å", "on_the_relaxed_bare_face": "each element's outermost atom lies at a depth of 0.0 Å for O and 0.2 Å for Zn", "note": "The lattice lengths are the unstrained crystal's, and the bare levels the strained film's.", "hse06_gap_eV": 2.52, "r2scan_rvv10_gap_without_spin_orbit_coupling_eV": 1.19, "spin_orbit_coupling_included": true, "bare_ionisation_energy_eV": 7.17, "bare_electron_affinity_eV": 4.65}, "fit": "1 cell of ZnO(11-20) on 1 of SrWO₄(001), with [0001] along [100], in 29.2 Å² and 98 atoms; the film is strained by +3.9% and −3.4% in the plane and +0.1% along its normal", "values": {"valence_offset_eV": 1.2, "conduction_offset_eV": -2.23, "work_of_separation_J_per_m2": 1.36, "shortest_distance_across_A": 2.0, "interface_dipole_eV": 0.1, "alignment": "straddling (type I), with the lower conduction edge in ZnO and the higher valence edge in ZnO"}, "standard_errors": {}, "definitions": {"valence_offset_eV": "The film's valence edge less the substrate's.", "conduction_offset_eV": "The film's conduction edge less the substrate's.", "work_of_separation_J_per_m2": "The energy to part the interface into two relaxed slabs, with the film still strained.", "shortest_distance_across_A": "The shortest distance between an atom of the substrate and one of the film.", "interface_dipole_eV": "How far joining raises the film's levels against the substrate's, from where a common vacuum level puts them."}, "search": ["the learned potential PET-MAD, with D3's dispersion, relaxed 32 placings, and has a work of separation of 1.35 J/m² for this one", "SrWO₄ ends, before relaxing and in one cell of its face, in O₂, SrW at 1.0 Å, O₂ at 2.0 Å, O₂ at 3.0 Å", "ZnO ends, before relaxing and in one cell of its face, in Zn₂O₂, Zn₂O₂ at 1.6 Å"], "other_endings": [], "bonding": "shortest distance across 2.00 Å (Zn–O, the film's atom first); contacts within 1.17 times their covalent radii and 0.7 Å of both atoms' shortest: Zn–O 6.8 per nm² at 2.00–2.03 Å, O–W 3.4 per nm² at 2.37 Å, O–Sr 3.4 per nm² at 2.48 Å", "structure": {"cell_A": [[5.406, 0.0, 0.0], [0.0, 5.406, 0.0], [0.0, 0.0, 56.0]], "symbols": "O O Sr W O O O O Sr W O O O O Sr W O O O O Sr W O O O O Sr W O O O O Sr W O O O O Sr W O O Zn Zn O O Zn Zn O O Zn Zn O O Zn Zn O O Zn Zn O O Zn Zn O O Zn Zn O O Zn Zn O O Zn Zn O O Zn Zn O O Zn Zn O O Zn Zn O O Zn Zn O O Zn Zn O O", "substrate_atoms": 42, "positions_from_the_learned_potential_A": [[0.85, 4.23, 7.01], [4.55, 1.18, 7.01], [2.7, 2.7, 7.96], [5.4, 0.0, 8.01], [4.11, 4.53, 8.93], [1.29, 0.87, 8.93], [1.27, 3.52, 9.92], [4.13, 1.89, 9.91], [2.7, 0.0, 10.89], [5.4, 2.7, 10.88], [4.63, 3.96, 11.88], [0.78, 1.45, 11.88], [3.48, 1.43, 12.88], [1.93, 3.98, 12.88], [0.0, 0.0, 13.86], [2.7, 2.7, 13.86], [1.43, 1.93, 14.85], [3.98, 3.48, 14.85], [3.98, 0.78, 15.84], [1.43, 4.63, 15.84], [0.0, 2.7, 16.82], [2.7, 0.0, 16.82], [1.93, 1.27, 17.81], [3.48, 4.13, 17.81], [0.78, 4.13, 18.8], [4.63, 1.27, 18.8], [2.7, 2.7, 19.79], [0.0, 0.0, 19.79], [4.13, 4.63, 20.77], [1.27, 0.78, 20.77], [1.29, 3.48, 21.78], [4.13, 1.93, 21.76], [2.7, 0.0, 22.77], [5.4, 2.72, 22.74], [4.69, 4.06, 23.68], [0.79, 1.48, 23.74], [3.51, 1.56, 24.61], [2.03, 3.96, 25.05], [0.02, 0.08, 25.65], [2.86, 2.62, 25.9], [1.92, 1.3, 26.73], [4.46, 3.09, 26.57], [2.87, 2.56, 48.76], [0.17, 1.21, 48.75], [4.69, 2.84, 48.99], [1.99, 0.93, 48.99], [2.71, 0.04, 47.43], [0.01, 3.72, 47.43], [4.69, 0.13, 47.38], [1.99, 3.63, 47.38], [2.72, 2.78, 45.75], [0.02, 0.99, 45.75], [4.7, 2.82, 45.78], [2.0, 0.94, 45.78], [2.71, 0.09, 44.16], [0.0, 3.67, 44.16], [4.69, 0.1, 44.16], [1.99, 3.67, 44.16], [2.71, 2.8, 42.54], [0.0, 0.97, 42.54], [4.69, 2.81, 42.54], [1.99, 0.96, 42.54], [2.71, 0.09, 40.92], [0.0, 3.67, 40.92], [4.69, 0.1, 40.92], [1.99, 3.67, 40.92], [2.71, 2.8, 39.31], [0.0, 0.97, 39.31], [4.69, 2.81, 39.3], [1.99, 0.96, 39.31], [2.71, 0.09, 37.69], [0.0, 3.67, 37.69], [4.69, 0.1, 37.69], [1.99, 3.67, 37.69], [2.71, 2.8, 36.07], [0.0, 0.97, 36.07], [4.69, 2.81, 36.07], [1.99, 0.96, 36.07], [2.71, 0.09, 34.45], [0.0, 3.67, 34.45], [4.69, 0.1, 34.45], [1.99, 3.67, 34.45], [2.7, 2.8, 32.83], [0.01, 0.97, 32.84], [4.68, 2.8, 32.85], [1.99, 0.97, 32.85], [2.72, 0.1, 31.25], [0.01, 3.68, 31.26], [4.7, 0.1, 31.23], [1.99, 3.67, 31.2], [2.7, 2.81, 29.56], [0.01, 0.96, 29.59], [4.68, 2.79, 29.67], [1.99, 0.98, 29.65], [2.77, 0.07, 28.1], [0.09, 3.69, 28.18], [4.7, 0.08, 28.02], [2.03, 3.69, 27.88]], "relaxed_positions_A": [[0.85, 4.23, 7.01], [4.55, 1.18, 7.01], [2.7, 2.7, 7.96], [5.4, 0.0, 8.01], [4.11, 4.53, 8.93], [1.29, 0.87, 8.93], [1.27, 3.52, 9.92], [4.13, 1.89, 9.91], [2.7, 0.0, 10.89], [5.4, 2.7, 10.88], [4.63, 3.96, 11.88], [0.78, 1.45, 11.88], [3.48, 1.43, 12.88], [1.93, 3.98, 12.88], [0.0, 0.0, 13.86], [2.7, 2.7, 13.86], [1.43, 1.93, 14.85], [3.98, 3.48, 14.85], [3.98, 0.78, 15.84], [1.43, 4.63, 15.84], [0.0, 2.7, 16.82], [2.7, 0.0, 16.82], [1.93, 1.27, 17.81], [3.48, 4.13, 17.81], [0.78, 4.13, 18.8], [4.63, 1.27, 18.8], [2.7, 2.7, 19.79], [0.0, 0.0, 19.79], [4.13, 4.63, 20.77], [1.27, 0.78, 20.77], [1.29, 3.47, 21.77], [4.13, 1.93, 21.75], [2.7, 0.01, 22.77], [5.39, 2.72, 22.74], [4.69, 4.07, 23.68], [0.79, 1.49, 23.74], [3.51, 1.57, 24.6], [2.02, 3.96, 25.04], [0.02, 0.09, 25.64], [2.86, 2.63, 25.89], [1.92, 1.3, 26.72], [4.46, 3.1, 26.57], [2.88, 2.56, 48.75], [0.18, 1.21, 48.75], [4.7, 2.84, 48.98], [1.99, 0.93, 48.98], [2.72, 0.04, 47.42], [0.02, 3.72, 47.42], [4.7, 0.13, 47.38], [2.0, 3.63, 47.38], [2.73, 2.78, 45.74], [0.02, 0.99, 45.74], [4.71, 2.82, 45.77], [2.01, 0.95, 45.77], [2.71, 0.09, 44.15], [0.01, 3.67, 44.15], [4.7, 0.1, 44.15], [2.0, 3.67, 44.15], [2.71, 2.8, 42.53], [0.01, 0.97, 42.53], [4.7, 2.81, 42.53], [2.0, 0.96, 42.53], [2.71, 0.09, 40.92], [0.01, 3.67, 40.92], [4.7, 0.1, 40.91], [2.0, 3.67, 40.92], [2.71, 2.8, 39.3], [0.01, 0.97, 39.3], [4.7, 2.81, 39.3], [2.0, 0.96, 39.3], [2.71, 0.09, 37.68], [0.01, 3.67, 37.68], [4.7, 0.1, 37.68], [2.0, 3.67, 37.68], [2.71, 2.8, 36.06], [0.01, 0.97, 36.06], [4.7, 2.81, 36.06], [2.0, 0.96, 36.06], [2.71, 0.09, 34.45], [0.01, 3.67, 34.45], [4.7, 0.1, 34.44], [2.0, 3.67, 34.45], [2.71, 2.8, 32.82], [0.01, 0.97, 32.84], [4.69, 2.8, 32.84], [1.99, 0.97, 32.84], [2.73, 0.1, 31.24], [0.02, 3.68, 31.26], [4.7, 0.1, 31.23], [2.0, 3.67, 31.18], [2.71, 2.81, 29.54], [0.02, 0.96, 29.59], [4.68, 2.78, 29.66], [2.0, 0.97, 29.65], [2.77, 0.07, 28.09], [0.09, 3.68, 28.17], [4.71, 0.08, 28.02], [2.03, 3.68, 27.85]], "largest_force_eV_per_A": 0.063}, "run_times": ["structure search with the learned potential PET-MAD and D3 (98 atoms): 242 s on 16 vCPUs (AMD EPYC).", "r²SCAN+rVV10 potentials and edges of a bulk crystal in our DFT code, 2 runs (4 to 12 atoms): 4 to 6 s each on 16 vCPUs (AMD EPYC).", "HSE06 band edges of a bulk crystal in our DFT code, 2 runs (4 to 12 atoms): 13 to 15 s each on 16 vCPUs (Intel Xeon).", "r²SCAN+rVV10 relaxation of a slab in our DFT code, 3 runs (42 to 98 atoms): 36 to 157 s each on 16 vCPUs (AMD EPYC).", "r²SCAN+rVV10 single point of a slab in our DFT code, 3 runs (42 to 98 atoms): 28 to 64 s each on 16 vCPUs (AMD EPYC, Intel Xeon)."]}